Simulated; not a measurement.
{"subject": "a clean grain boundary", "material": "C (diamond)", "boundary": "Σ5 (310)[001] symmetric tilt boundary", "method": "Plane-wave PAW DFT in our DFT code, at 0 K, without vibrations or spin–orbit coupling. The cell is a periodic bicrystal of 72 atoms, with two equivalent boundaries about 10 Å apart. r²SCAN relaxed its atoms (to 0.01 eV/Å, from a shaken start in place of the program's test for saddles) and its third vector, with the other two held at r²SCAN's bulk lattice. The boundary's energy is the bicrystal's excess over the perfect crystal, on the same k-points in the plane. The work of separation is the energy to part one boundary into two faces in 2 times its repeat, so it has no plastic work and no larger reconstruction. The faces are as the cut leaves them, and may keep part of the boundary. They may also be rough, or rebuild within that repeat as they relax. r²SCAN relaxed the faces on a coarser mesh, and their energy is on one as fine as the bicrystal's. Wherever its k-points in the plane aren't the bicrystal's, the work counts from a further single point of the bicrystal on them. The values in HSE06 and PBEsol are single points on r²SCAN's structures, scaled evenly to each method's own bulk volume. The bicrystal's mesh has 20 k-points (15 in HSE06), a Gaussian smearing of 0.01 eV is extrapolated to none, and the smooth cutoff's middle is 450 eV in r²SCAN, 390 eV in HSE06 and 450 eV in PBEsol. The search for lower electronic states was on for these energies.", "search": "Potentials only proposed the structures. 863 trials, many with annealing, varied the grains' slide and the boundary's number of atoms, in repeats of up to 2 coincidence cells. Most ran on Tersoff's and Kumagai's potentials for silicon, scaled to this lattice, and the learned potential PET-MAD ranked the best. The first two searches, which were independent, ended on the same energy. r²SCAN relaxed 2 candidates, and this is the lowest that ended soundly, or the simplest within 0.003 J/m² plus 0.7% of it. The cut is the weakest that the potential found in 710 trials, in the boundary's own repeat and a larger one. It tried flat and wavy cuts, and others from annealing which side each atom goes to, on a fitted count of broken bonds.", "lab_check": "Our energies of semiconductors' boundaries have no lab check, as we found no usable measurement in Si or Ge.", "our_tests": "These are of samples from all our crystals. Of 62 boundaries searched again, about three times as long and from other seeds, 4 fell by 3 to 5% in energy and no other by over 1%. In 30, grains 1.7 times as thick changed the energy by 1.3% on average (at most 6.5%), and the excess volume by 0.03 Å (10% of its mean). Relaxing 13 again, with no symmetry and the program's own tolerances and test for saddles, left 12 within 0.5%, while one grain of the other transformed. On six, VASP's r²SCAN was within 3% of our DFT code's in the work of separation, and in the energy within 4%, or 0.003 J/m² for a twin of 0.02.", "doubts": ["Its work of separation is an upper bound, as a larger repeat or a further search may find a weaker cut."], "geometry": {"relation": "The upper grain is the lower one turned by 180° about the boundary's normal.", "disorientation_deg": 36.9, "lower_grain's_directions": {"x": "[001]", "y": "[1-30]"}, "r²SCAN_lattice_constants_A": [3.56, 3.56, 3.56], "in_series": ["symmetric tilt about [001], at 36.9° (the tilt angle, which is 0° on (100))", "the misorientation of the (310) twin, on other planes through [001], at 0° (the plane's inclination to (310))"]}, "boundary_energy_J_m2": {"r²SCAN": 2.683, "HSE06": 2.719, "PBEsol": 2.55}, "work_of_separation_J_m2": {"r²SCAN": 6.98, "HSE06": 7.41, "PBEsol": 7.13}, "agreement": "The methods agree on the sign of the boundary's energy, and span 6% of r²SCAN's value. The methods agree on the sign of the work of separation, and span 6% of r²SCAN's value.", "r²SCAN_plain_faces": {"about": "r²SCAN relaxed the perfect crystal's slab, 14 Å thick or more and in its smallest repeat, at the flat cut on this plane that the potential found weakest. Where the grains' planes differ, it's the mean of their two slabs. They weren't rebuilt, and here lie well above the faces that the boundary's own cut leaves. The work to those faces is the work of that cleaving less the boundary's energy.", "work_of_cleaving_the_perfect_crystal_J_m2": 13.92, "work_of_separation_to_those_faces_J_m2": 11.23}, "r²SCAN_form": {"about": "A bond joins atoms within 1.93 Å. An atom is disturbed if its nearest shells, of twelve or more atoms, lie, as a root mean square, over a tenth of the shortest bond from their places in either grain. A hole's radius is the distance from its middle to the nearest nucleus. Counts are for one boundary.", "excess_volume_A3_per_A2": 0.13, "repeat_in_coincidence_cells": 1, "repeat's_area_A2": 20.0, "the_boundary's_plane_is": "no mirror or glide plane", "disturbed_atoms_per_nm2": 79.8, "net_bonds_missing_per_nm2": 0.0, "bonds_cut_in_separation_per_nm2": 29.9, "shortest_distances_A": {"bicrystal": {"C–C": 1.5}, "bulk": {"C–C": 1.54}}, "roomiest_hole's_radius_A": {"bicrystal": 1.65, "bulk": 1.54}}, "r²SCAN_sites": {"about": "The 10 most disturbed of the boundary's unlike sites, and then the bulk's.", "columns": ["element", "height_over_the_boundary_A", "in_each_repeat", "bonds", "shortest_bond_A", "mean_bond_A", "voronoi_volume_A3", "bader_charge_e"], "rows": [["C", 0.26, 2, 4, 1.53, 1.57, 6.1, -0.03], ["C", 0.6, 2, 4, 1.51, 1.57, 6.0, -0.02], ["C", 1.27, 2, 4, 1.51, 1.54, 5.7, -0.02], ["C", 0.64, 2, 4, 1.51, 1.53, 5.6, 0.03], ["C", 1.69, 2, 4, 1.56, 1.56, 6.0, 0.0], ["C", 1.11, 2, 4, 1.56, 1.57, 6.1, -0.01], ["C", 1.79, 2, 4, 1.5, 1.52, 5.4, 0.02], ["C", 2.36, 2, 4, 1.5, 1.54, 5.5, 0.01], ["C", 2.3, 2, 4, 1.5, 1.54, 5.6, 0.01], ["C", 2.84, 2, 4, 1.54, 1.55, 5.8, 0.0], ["C", "bulk", null, 4, 1.54, 1.54, 5.6, 0.0]]}, "band_edges_eV": {"about": "The bicrystal's levels are of its sampled k-points alone, which can miss their extremes by tenths of an eV, and a level within about 0.05 eV of an edge can't be told from it. The grains' edges are the perfect crystal's, aligned by the potentials at the atoms in their middles, and where the grains differ, the edge nearer to midgap is taken, and their offset alone narrows the cell's gap. A level beyond its edge, or a gap wider than the crystal's, comes from that sampling or the thin grains, and means only that no level was found in the gap there.", "r²SCAN": {"gap": 4.32, "the_perfect_crystal's_gap": 4.36, "highest_filled_level_over_the_valence_edge": -0.38, "lowest_empty_level_over_the_conduction_edge": -0.42}, "HSE06": {"gap": 5.27, "the_perfect_crystal's_gap": 5.36, "highest_filled_level_over_the_valence_edge": -0.39, "lowest_empty_level_over_the_conduction_edge": -0.47}, "PBEsol": {"gap": 4.0, "the_perfect_crystal's_gap": 4.04, "highest_filled_level_over_the_valence_edge": -0.36, "lowest_empty_level_over_the_conduction_edge": -0.4}}, "r²SCAN_other_forms": [{"repeat_in_coincidence_cells": 1, "boundary_energy_J_m2": 3.038, "excess_volume_A3_per_A2": 0.08}], "r²SCAN_structure": {"about": "The relaxed bicrystal, in Cartesian Å. One boundary lies at z = 10.26, and the other at about 0.", "cell": [[3.56, 0.0, 0.0], [0.0, 5.629, 0.0], [0.0, 0.0, 20.528]], "atoms": ["C 1.32 2.24 0.26", "C 0.09 1.20 0.60", "C 0.63 3.55 0.64", "C 1.57 4.73 1.11", "C 2.48 1.98 1.27", "C 0.73 0.29 1.69", "C 3.31 3.12 1.79", "C 2.46 4.24 2.30", "C 1.63 1.37 2.36", "C 3.36 5.36 2.84", "C 0.69 2.53 2.89", "C 1.58 3.67 3.43", "C 2.49 0.84 3.46", "C 0.70 4.79 3.99", "C 3.37 1.97 4.02", "C 2.48 3.10 4.56", "C 1.59 0.27 4.57", "C 0.71 1.41 5.13", "C 3.36 4.22 5.13", "C 1.59 2.54 5.69", "C 2.48 5.34 5.70", "C 3.37 0.84 6.25", "C 0.70 3.66 6.27", "C 2.49 1.98 6.80", "C 1.58 4.78 6.83", "C 0.69 0.29 7.37", "C 3.36 3.08 7.42", "C 1.63 1.44 7.90", "C 2.46 4.20 7.97", "C 3.31 5.32 8.47", "C 0.73 2.53 8.57", "C 2.48 0.83 9.00", "C 1.57 3.71 9.15", "C 0.63 4.89 9.62", "C 0.09 1.61 9.66", "C 1.32 0.58 10.01", "C 2.24 3.39 10.52", "C 3.47 4.43 10.86", "C 2.93 2.08 10.91", "C 1.99 0.89 11.38", "C 1.08 3.65 11.53", "C 2.83 5.34 11.96", "C 0.25 2.51 12.06", "C 1.10 1.38 12.56", "C 1.93 4.26 12.62", "C 0.20 0.27 13.11", "C 2.87 3.10 13.16", "C 1.98 1.96 13.70", "C 1.07 4.79 13.73", "C 2.86 0.84 14.26", "C 0.19 3.66 14.28", "C 1.08 2.53 14.83", "C 1.97 5.36 14.84", "C 2.85 4.22 15.40", "C 0.20 1.41 15.40", "C 1.97 3.09 15.95", "C 1.08 0.29 15.96", "C 0.19 4.78 16.51", "C 2.86 1.97 16.53", "C 1.07 3.65 17.07", "C 1.98 0.85 17.09", "C 2.87 5.34 17.63", "C 0.20 2.55 17.68", "C 1.93 4.18 18.17", "C 1.10 1.43 18.23", "C 0.25 0.31 18.74", "C 2.83 3.10 18.83", "C 1.08 4.80 19.26", "C 1.99 1.92 19.41", "C 2.93 0.73 19.88", "C 3.47 4.02 19.93", "C 2.24 5.05 20.27"]}, "run_times": ["search for the boundary's low forms, on Tersoff's potential for silicon (in LAMMPS) and the learned potential PET-MAD: 340 s on 16 vCPUs (Intel Xeon).", "search for the boundary's low forms, on Kumagai's potential for silicon (in LAMMPS) and the learned potential PET-MAD: 381 s on 16 vCPUs (Intel Xeon).", "r²SCAN relaxation of the bulk, in our DFT code (2 atoms): 4 s on 16 vCPUs (AMD EPYC).", "r²SCAN relaxation of one form of the boundary, with single points of it and of the perfect crystal, in our DFT code, 2 runs (72 to 76 atoms): 31 to 48 s each on 16 vCPUs (Intel Xeon).", "r²SCAN single points of the bicrystal and the perfect crystal, in our DFT code, 2 runs (72 to 76 atoms): 30 to 58 s each on 16 vCPUs (AMD EPYC, Intel Xeon).", "search for the weakest cut, on the learned potential PET-MAD, 2 runs (72 to 144 atoms): 81 to 126 s each on 16 vCPUs (AMD EPYC, Intel Xeon).", "r²SCAN relaxation and single point of the cleaved cell, in our DFT code, 3 runs (50 to 72 atoms): 151 to 402 s each on 16 vCPUs (AMD EPYC, Intel Xeon Platinum 8488C).", "search for the weakest cut, by annealing on broken bonds and then on the learned potential PET-MAD, 2 runs (72 to 144 atoms): 65 to 338 s each on 16 vCPUs (Intel Xeon).", "r²SCAN relaxation and single point of the cleaved cell, in our DFT code (144 atoms): 17 s on one H100.", "r²SCAN single point of the bicrystal, on the k-points of its wider cleaved cell, in our DFT code (72 atoms): 8 s on one H100.", "HSE06 relaxation of the bulk, in our DFT code (2 atoms): 16 s on 16 vCPUs (AMD EPYC).", "HSE06 single points of the bicrystal and the perfect crystal, in our DFT code (72 atoms): 19 s on one H100.", "HSE06 single point of the cleaved cell, in our DFT code (144 atoms): 31 s on one H100.", "HSE06 single point of the bicrystal, on the k-points of its wider cleaved cell, in our DFT code (72 atoms): 22 s on one H100.", "PBEsol relaxation of the bulk, in our DFT code (2 atoms): 5 s on 16 vCPUs (AMD EPYC).", "PBEsol single points of the bicrystal and the perfect crystal, in our DFT code (72 atoms): 28 s on 16 vCPUs (Intel Xeon).", "PBEsol single point of the cleaved cell, in our DFT code (144 atoms): 11 s on one H100.", "PBEsol single point of the bicrystal, on the k-points of its wider cleaved cell, in our DFT code (72 atoms): 14 s on one H100.", "search for the perfect crystal's weakest flat cut, on the learned potential PET-MAD (50 atoms): 30 s on 8 vCPUs (AMD EPYC)."]}